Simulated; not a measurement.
{"material": "Pnma LaInO₃(100) on Ibam SiS₂(010)", "family": "junctions of semiconductors and insulators", "design": {"substrate": "SiS2", "film": "LaInO3", "fit": 1}, "method": "One abrupt interface between two stoichiometric slabs in vacuum, at 0 K, with the film strained to the substrate. Indices are on the axes of each space group's standard setting. Each crystal was relaxed beforehand in r²SCAN+rVV10 in VASP. The learned potential PET-MAD ranked its faces and endings, and with D3 chose the arrangement, and but for magnetic metals and some other magnets set the film's thinning and inner displacements and each slab's far face, which DFT holds as they are. r²SCAN+rVV10 in our DFT code (PAW, 480 eV, dipole correction) relaxed up to 6 Å on each side of the interface, and the same atoms of each slab alone, for up to three pairs of endings. The values are those of the pair with the highest work of separation less the cost of its two cuts, which is the potential's less what the bare slabs gain in DFT. Band edges are those of the unstrained bulk crystals in HSE06, plus any spin–orbit shift from r²SCAN in VASP, lined up by the atoms' potentials in each slab's middle, and followed to the interface along any field there.", "check_against_measurements": {"summary": "The valence offsets were compared with published measurements on 103 pairs, whatever face was measured, and the conduction offsets on 40, many of them derived from measured gaps. They were 0.91 and 0.93 eV off (root mean square). Half of the valence offsets were within 0.38 eV, but 19 missed by over 1 eV, and the worst by 3.9 eV. Sorted afterwards, those with a face that is said to be made neutral by a partly filled plane, or with a warning of a field, did no better than predicting no change, and those with a gap of over 6 eV were about 1.2 eV off. The work and the dipole are unchecked. About a fifth of the library was added after this comparison: most of its magnets, ordered alloys and semimetals, every crystal of over 24 atoms, and those with Pr, Nd or a noble gas.", "properties": {"valence offset": {"bar": "missed, with a mean error in a change of 0.92 eV, against a bar of 0.35 and 1.76 for predicting no change", "least_change_taken_as_resolved": "0.95 eV"}, "conduction offset": {"bar": "missed, with a mean error in a change of 0.70 eV, against a bar of 0.35 and 1.42 for predicting no change", "least_change_taken_as_resolved": "0.95 eV"}}}, "known_limit": "Our DFT code often warns that a k-mesh, which is shifted off Γ, lacks the crystal's symmetry. For 107 bulk crystals with that warning, the HSE06 gaps were within 0.1 eV of VASP's. Its effect on the slabs is untested.", "warnings": ["Nothing tests how far the two crystals would react in time, or whether this interface could be grown. Other faces, endings or oxygen contents can give very different values."], "substrate": {"formula": "SiS2", "space_group": "Ibam", "lattice_lengths_A": [5.58, 9.494, 5.525], "face": "(010)", "cells_in_the_ending": 1, "outer_planes_before_relaxing": "S₂, Si₂ at 1.1 Å, S₂ at 2.3 Å", "on_the_relaxed_bare_face": "each element's outermost atom lies at a depth of 0.0 Å for S and 1.2 Å for Si", "hse06_gap_eV": 3.88, "r2scan_rvv10_gap_without_spin_orbit_coupling_eV": 3.13, "spin_orbit_coupling_included": false, "bare_ionisation_energy_eV": 6.88, "bare_electron_affinity_eV": 3.01}, "film": {"formula": "LaInO3", "space_group": "Pnma", "lattice_lengths_A": [5.941, 8.227, 5.723], "face": "(100)", "cells_in_the_ending": 1, "outer_planes_before_relaxing": "O₂, LaO at 0.9 Å, In₂O at 1.3 Å, La at 1.5 Å", "on_the_relaxed_bare_face": "each element's outermost atom lies at a depth of 0.0 Å for O, 0.6 Å for La and 1.0 Å for In", "note": "The lattice lengths are the unstrained crystal's, and the bare levels the strained film's.", "hse06_gap_eV": 4.35, "r2scan_rvv10_gap_without_spin_orbit_coupling_eV": 3.51, "spin_orbit_coupling_included": true, "bare_ionisation_energy_eV": 6.8, "bare_electron_affinity_eV": 2.45}, "fit": "2 cells of LaInO₃(100) on 3 of SiS₂(010), with [001] along [100], in 92.5 Å² and 212 atoms; the film is strained by +0.7% and −2.5% in the plane and +1.0% along its normal", "values": {"valence_offset_eV": 0.38, "conduction_offset_eV": 0.85, "work_of_separation_J_per_m2": 0.32, "shortest_distance_across_A": 2.93, "interface_dipole_eV": 0.29, "alignment": "staggered (type II), with the lower conduction edge in SiS₂ and the higher valence edge in LaInO₃"}, "standard_errors": {}, "definitions": {"valence_offset_eV": "The film's valence edge less the substrate's.", "conduction_offset_eV": "The film's conduction edge less the substrate's.", "work_of_separation_J_per_m2": "The energy to part the interface into two relaxed slabs, with the film still strained.", "shortest_distance_across_A": "The shortest distance between an atom of the substrate and one of the film.", "interface_dipole_eV": "How far joining raises the film's levels against the substrate's, from where a common vacuum level puts them."}, "search": ["the learned potential PET-MAD, with D3's dispersion, relaxed 32 placings, and has a work of separation of 0.42 J/m² for this one", "SiS₂ ends, before relaxing and in one cell of its face, in S₂, Si₂ at 1.1 Å, S₂ at 2.3 Å", "LaInO₃ ends, before relaxing and in one cell of its face, in O₂, LaO at 0.9 Å, In₂O at 1.3 Å, La at 1.5 Å"], "other_endings": [], "bonding": "shortest distance across 2.93 Å (O–S, the film's atom first); contacts within 1.17 times their covalent radii and 0.7 Å of both atoms' shortest: La–S 3.2 per nm² at 3.34–3.50 Å", "structure": {"cell_A": [[0.0, 5.58, 0.0], [-16.574, 0.0, 0.0], [0.0, 0.0, 51.84]], "symbols": "S S Si Si S S S S Si Si S S S S Si Si S S S S Si Si S S S S Si Si S S S S Si Si S S S S Si Si S S S S Si Si S S S S Si Si S S S S Si Si S S S S Si Si S S S S Si Si S S O O La O In In O La O O O O La O In In O La O O O O La O In In O La O O O O La O In In O La O O O O La O In In O La O O O O La O In In O La O O O O La O In In O La O O O O La O In In O La O O O O La O In In O La O O O O La O In In O La O O O O La O In In O La O O O O La O In In O La O O O O La O In In O La O O O O La O In In O La O O", "substrate_atoms": 72, "positions_from_the_learned_potential_A": [[-11.05, 3.94, 6.56], [-8.29, 1.65, 6.56], [-6.91, 2.79, 7.71], [-9.67, 2.79, 7.71], [-11.05, 1.63, 8.85], [-8.29, 3.95, 8.85], [-8.29, 1.17, 11.42], [-11.05, 4.41, 11.42], [-9.67, 5.58, 12.55], [-6.91, 5.58, 12.55], [-8.29, 4.41, 13.68], [-11.05, 1.17, 13.68], [-11.05, 3.96, 16.17], [-8.29, 1.62, 16.17], [-6.91, 2.79, 17.29], [-9.67, 2.79, 17.29], [-11.05, 1.62, 18.42], [-8.29, 3.96, 18.42], [-8.17, 1.27, 20.94], [-11.06, 4.63, 20.85], [-9.7, 0.23, 22.0], [-6.93, 5.52, 22.06], [-8.44, 4.51, 23.18], [-5.5, 0.86, 23.36], [-5.53, 3.94, 6.56], [-2.76, 1.65, 6.56], [-1.38, 2.79, 7.71], [-4.15, 2.79, 7.71], [-5.53, 1.63, 8.85], [-2.77, 3.95, 8.85], [-2.76, 1.17, 11.42], [-5.52, 4.41, 11.42], [-4.14, 5.58, 12.55], [-1.38, 5.58, 12.55], [-2.76, 4.41, 13.68], [-5.52, 1.17, 13.68], [-5.52, 3.96, 16.17], [-2.76, 1.62, 16.17], [-1.38, 2.79, 17.29], [-4.14, 2.79, 17.29], [-5.52, 1.62, 18.42], [-2.76, 3.96, 18.42], [-2.78, 0.95, 21.03], [-5.61, 4.29, 20.93], [-4.15, 5.32, 22.12], [-1.4, 5.31, 22.11], [-2.78, 4.07, 23.16], [-0.06, 0.85, 23.36], [-0.0, 3.94, 6.56], [-13.81, 1.65, 6.56], [-12.43, 2.79, 7.71], [-15.2, 2.79, 7.71], [-0.0, 1.63, 8.85], [-13.81, 3.95, 8.85], [-13.81, 1.17, 11.42], [-16.57, 4.41, 11.42], [-15.19, 5.58, 12.55], [-12.43, 5.58, 12.55], [-13.81, 4.41, 13.68], [-16.57, 1.17, 13.68], [-16.57, 3.96, 16.17], [-13.81, 1.62, 16.17], [-12.43, 2.79, 17.29], [-15.19, 2.79, 17.29], [-16.57, 1.62, 18.42], [-13.81, 3.96, 18.42], [-13.96, 1.26, 20.94], [-16.52, 4.29, 20.92], [-15.2, 5.52, 22.06], [-12.43, 0.22, 22.0], [-13.69, 4.51, 23.18], [-11.07, 1.45, 23.06], [-13.28, 4.78, 45.28], [-0.57, 4.78, 45.28], [-11.07, 4.01, 44.68], [-15.21, 1.72, 44.64], [-0.61, 1.03, 44.31], [-13.24, 1.03, 44.31], [-11.07, 0.71, 44.25], [-15.21, 3.99, 44.17], [-12.63, 2.79, 43.25], [-9.51, 2.78, 43.24], [-13.58, 0.08, 42.46], [-0.27, 0.08, 42.45], [-11.07, 1.23, 41.77], [-15.21, 3.28, 41.71], [-0.69, 3.87, 41.41], [-13.16, 3.87, 41.4], [-11.07, 4.47, 41.2], [-15.21, 1.0, 41.01], [-12.65, 2.17, 40.21], [-9.49, 2.17, 40.2], [-13.63, 4.96, 39.57], [-0.22, 4.96, 39.57], [-11.06, 3.79, 38.73], [-15.2, 1.71, 38.66], [-0.71, 1.1, 38.39], [-13.14, 1.1, 38.39], [-11.07, 0.49, 38.12], [-15.21, 3.99, 38.04], [-12.64, 2.82, 37.2], [-9.49, 2.81, 37.21], [-13.63, 0.02, 36.57], [-0.21, 0.03, 36.57], [-11.07, 1.21, 35.73], [-15.22, 3.27, 35.65], [-0.71, 3.89, 35.39], [-13.14, 3.89, 35.39], [-11.06, 4.5, 35.12], [-15.2, 0.99, 35.04], [-12.65, 2.17, 34.21], [-9.49, 2.17, 34.21], [-13.63, 4.96, 33.57], [-0.22, 4.96, 33.57], [-11.06, 3.79, 32.73], [-15.2, 1.71, 32.66], [-0.71, 1.1, 32.39], [-13.14, 1.1, 32.39], [-11.07, 0.49, 32.12], [-15.21, 3.99, 32.04], [-12.64, 2.82, 31.2], [-9.49, 2.81, 31.21], [-13.65, 0.0, 30.6], [-0.2, 5.58, 30.6], [-11.07, 1.18, 29.77], [-15.21, 3.29, 29.62], [-0.72, 3.9, 29.36], [-13.14, 3.89, 29.37], [-11.07, 4.47, 29.08], [-15.22, 0.98, 29.02], [-12.71, 2.08, 28.35], [-9.42, 2.08, 28.35], [-13.67, 4.95, 27.52], [-0.18, 4.99, 27.53], [-11.07, 3.73, 26.65], [-15.21, 1.55, 26.57], [-0.79, 1.18, 26.47], [-13.05, 1.12, 26.49], [-11.07, 0.41, 26.22], [-15.21, 3.8, 26.0], [-12.95, 2.91, 25.49], [-9.18, 2.91, 25.49], [-5.0, 4.78, 45.28], [-8.86, 4.78, 45.28], [-2.78, 4.01, 44.68], [-6.92, 1.72, 44.64], [-8.9, 1.03, 44.31], [-4.95, 1.03, 44.31], [-2.78, 0.71, 44.25], [-6.92, 3.99, 44.17], [-4.35, 2.79, 43.25], [-1.22, 2.78, 43.24], [-5.3, 0.08, 42.46], [-8.55, 0.08, 42.45], [-2.78, 1.23, 41.77], [-6.93, 3.28, 41.71], [-8.98, 3.87, 41.41], [-4.87, 3.87, 41.4], [-2.78, 4.47, 41.2], [-6.92, 1.0, 41.01], [-4.36, 2.17, 40.21], [-1.2, 2.17, 40.2], [-5.34, 4.96, 39.57], [-8.5, 4.96, 39.57], [-2.78, 3.79, 38.73], [-6.92, 1.71, 38.66], [-8.99, 1.1, 38.39], [-4.85, 1.1, 38.39], [-2.79, 0.49, 38.12], [-6.93, 3.99, 38.04], [-4.35, 2.82, 37.2], [-1.2, 2.81, 37.21], [-5.35, 0.02, 36.57], [-8.5, 0.03, 36.57], [-2.78, 1.21, 35.73], [-6.93, 3.27, 35.65], [-8.99, 3.89, 35.39], [-4.85, 3.89, 35.39], [-2.77, 4.5, 35.12], [-6.92, 0.99, 35.04], [-4.36, 2.17, 34.21], [-1.2, 2.17, 34.21], [-5.34, 4.96, 33.57], [-8.5, 4.96, 33.57], [-2.78, 3.79, 32.73], [-6.92, 1.71, 32.66], [-8.99, 1.1, 32.39], [-4.85, 1.1, 32.39], [-2.79, 0.49, 32.12], [-6.93, 3.99, 32.04], [-4.35, 2.82, 31.2], [-1.2, 2.81, 31.21], [-5.36, 5.58, 30.6], [-8.49, 5.58, 30.6], [-2.78, 1.2, 29.77], [-6.92, 3.29, 29.62], [-9.0, 3.89, 29.37], [-4.84, 3.91, 29.36], [-2.78, 4.5, 29.05], [-6.91, 0.97, 29.02], [-4.44, 2.09, 28.35], [-1.12, 2.09, 28.36], [-5.38, 4.99, 27.53], [-8.46, 4.95, 27.52], [-2.78, 3.83, 26.58], [-6.93, 1.55, 26.57], [-9.08, 1.12, 26.49], [-4.77, 1.18, 26.47], [-2.78, 0.53, 26.16], [-6.93, 3.8, 26.0], [-4.71, 3.02, 25.51], [-0.86, 3.02, 25.51]], "relaxed_positions_A": [[-11.05, 3.94, 6.56], [-8.29, 1.65, 6.56], [-6.91, 2.79, 7.71], [-9.67, 2.79, 7.71], [-11.05, 1.63, 8.85], [-8.29, 3.95, 8.85], [-8.29, 1.17, 11.42], [-11.05, 4.41, 11.42], [-9.67, 5.58, 12.55], [-6.91, 5.58, 12.55], [-8.29, 4.41, 13.68], [-11.05, 1.17, 13.68], [-11.05, 3.96, 16.17], [-8.29, 1.62, 16.17], [-6.91, 2.79, 17.29], [-9.67, 2.79, 17.29], [-11.05, 1.62, 18.42], [-8.29, 3.96, 18.42], [-8.21, 1.26, 20.93], [-11.06, 4.59, 20.91], [-9.69, 0.19, 22.04], [-6.91, 5.57, 22.05], [-8.37, 4.51, 23.19], [-5.48, 0.97, 23.29], [-5.53, 3.94, 6.56], [-2.76, 1.65, 6.56], [-1.38, 2.79, 7.71], [-4.15, 2.79, 7.71], [-5.53, 1.63, 8.85], [-2.77, 3.95, 8.85], [-2.76, 1.17, 11.42], [-5.52, 4.41, 11.42], [-4.14, 5.58, 12.55], [-1.38, 5.58, 12.55], [-2.76, 4.41, 13.68], [-5.52, 1.17, 13.68], [-5.52, 3.96, 16.17], [-2.76, 1.62, 16.17], [-1.38, 2.79, 17.29], [-4.14, 2.79, 17.29], [-5.52, 1.62, 18.42], [-2.76, 3.96, 18.42], [-2.77, 0.99, 20.97], [-5.6, 4.33, 20.9], [-4.15, 5.38, 22.08], [-1.4, 5.38, 22.08], [-2.78, 4.13, 23.13], [-0.07, 0.97, 23.29], [-0.0, 3.94, 6.56], [-13.81, 1.65, 6.56], [-12.43, 2.79, 7.71], [-15.2, 2.79, 7.71], [-0.0, 1.63, 8.85], [-13.81, 3.95, 8.85], [-13.81, 1.17, 11.42], [-16.57, 4.41, 11.42], [-15.19, 5.58, 12.55], [-12.43, 5.58, 12.55], [-13.81, 4.41, 13.68], [-16.57, 1.17, 13.68], [-16.57, 3.96, 16.17], [-13.81, 1.62, 16.17], [-12.43, 2.79, 17.29], [-15.19, 2.79, 17.29], [-16.57, 1.62, 18.42], [-13.81, 3.96, 18.42], [-13.91, 1.26, 20.93], [-16.52, 4.33, 20.9], [-15.21, 5.57, 22.05], [-12.43, 0.19, 22.04], [-13.75, 4.52, 23.19], [-11.06, 1.41, 23.12], [-13.28, 4.76, 45.3], [-0.57, 4.76, 45.29], [-11.07, 3.99, 44.7], [-15.21, 1.7, 44.65], [-0.61, 1.01, 44.32], [-13.24, 1.01, 44.33], [-11.07, 0.69, 44.26], [-15.21, 3.97, 44.19], [-12.63, 2.77, 43.26], [-9.51, 2.76, 43.26], [-13.58, 0.06, 42.47], [-0.27, 0.06, 42.47], [-11.07, 1.21, 41.78], [-15.21, 3.26, 41.73], [-0.69, 3.85, 41.42], [-13.16, 3.85, 41.42], [-11.07, 4.45, 41.22], [-15.21, 0.98, 41.02], [-12.65, 2.15, 40.22], [-9.49, 2.15, 40.22], [-13.63, 4.94, 39.58], [-0.22, 4.94, 39.58], [-11.06, 3.77, 38.75], [-15.2, 1.69, 38.67], [-0.71, 1.08, 38.4], [-13.14, 1.08, 38.4], [-11.07, 0.47, 38.14], [-15.21, 3.98, 38.06], [-12.64, 2.8, 37.22], [-9.49, 2.79, 37.22], [-13.63, 0.0, 36.59], [-0.21, 0.01, 36.59], [-11.07, 1.19, 35.75], [-15.22, 3.25, 35.67], [-0.71, 3.87, 35.4], [-13.14, 3.87, 35.4], [-11.06, 4.48, 35.13], [-15.2, 0.97, 35.06], [-12.65, 2.15, 34.22], [-9.49, 2.15, 34.22], [-13.63, 4.94, 33.58], [-0.22, 4.94, 33.58], [-11.06, 3.77, 32.75], [-15.2, 1.69, 32.67], [-0.71, 1.08, 32.4], [-13.14, 1.08, 32.4], [-11.07, 0.47, 32.14], [-15.21, 3.98, 32.06], [-12.64, 2.8, 31.22], [-9.49, 2.79, 31.22], [-13.65, -0.01, 30.6], [-0.21, 5.57, 30.6], [-11.07, 1.16, 29.79], [-15.21, 3.27, 29.58], [-0.73, 3.89, 29.38], [-13.13, 3.87, 29.4], [-11.07, 4.46, 29.1], [-15.22, 0.95, 29.04], [-12.7, 2.08, 28.34], [-9.43, 2.08, 28.34], [-13.65, 4.94, 27.55], [-0.2, 4.98, 27.55], [-11.07, 3.72, 26.67], [-15.21, 1.48, 26.53], [-0.8, 1.16, 26.47], [-13.04, 1.1, 26.49], [-11.07, 0.4, 26.19], [-15.21, 3.78, 26.11], [-12.95, 2.91, 25.51], [-9.19, 2.91, 25.51], [-5.0, 4.76, 45.3], [-8.86, 4.76, 45.29], [-2.78, 3.99, 44.7], [-6.92, 1.7, 44.65], [-8.9, 1.01, 44.32], [-4.95, 1.01, 44.33], [-2.78, 0.69, 44.26], [-6.92, 3.97, 44.19], [-4.35, 2.77, 43.26], [-1.22, 2.76, 43.26], [-5.3, 0.06, 42.47], [-8.55, 0.06, 42.47], [-2.78, 1.21, 41.78], [-6.93, 3.26, 41.73], [-8.98, 3.85, 41.42], [-4.87, 3.85, 41.42], [-2.78, 4.45, 41.22], [-6.92, 0.98, 41.02], [-4.36, 2.15, 40.22], [-1.2, 2.15, 40.22], [-5.34, 4.94, 39.58], [-8.5, 4.94, 39.58], [-2.78, 3.77, 38.75], [-6.92, 1.69, 38.67], [-8.99, 1.08, 38.4], [-4.85, 1.08, 38.4], [-2.79, 0.47, 38.14], [-6.93, 3.98, 38.06], [-4.35, 2.8, 37.22], [-1.2, 2.79, 37.22], [-5.35, 0.0, 36.59], [-8.5, 0.01, 36.59], [-2.78, 1.19, 35.75], [-6.93, 3.25, 35.67], [-8.99, 3.87, 35.4], [-4.85, 3.87, 35.4], [-2.77, 4.48, 35.13], [-6.92, 0.97, 35.06], [-4.36, 2.15, 34.22], [-1.2, 2.15, 34.22], [-5.34, 4.94, 33.58], [-8.5, 4.94, 33.58], [-2.78, 3.77, 32.75], [-6.92, 1.69, 32.67], [-8.99, 1.08, 32.4], [-4.85, 1.08, 32.4], [-2.79, 0.47, 32.14], [-6.93, 3.98, 32.06], [-4.35, 2.8, 31.22], [-1.2, 2.79, 31.22], [-5.36, 5.57, 30.6], [-8.49, 5.56, 30.6], [-2.78, 1.18, 29.78], [-6.92, 3.27, 29.58], [-9.01, 3.87, 29.4], [-4.83, 3.89, 29.39], [-2.78, 4.49, 29.06], [-6.92, 0.95, 29.04], [-4.42, 2.1, 28.33], [-1.14, 2.1, 28.33], [-5.36, 4.98, 27.55], [-8.48, 4.94, 27.55], [-2.78, 3.81, 26.62], [-6.93, 1.48, 26.53], [-9.09, 1.1, 26.49], [-4.76, 1.16, 26.47], [-2.78, 0.51, 26.11], [-6.93, 3.78, 26.11], [-4.71, 3.02, 25.52], [-0.85, 3.02, 25.52]], "largest_force_eV_per_A": 0.037}, "run_times": ["structure search with the learned potential PET-MAD and D3 (212 atoms): 767 s on 16 vCPUs (AMD EPYC).", "r²SCAN+rVV10 potentials and edges of a bulk crystal in our DFT code, 2 runs (6 to 20 atoms): 4 to 13 s each on 16 vCPUs (AMD EPYC).", "HSE06 band edges of a bulk crystal in our DFT code (6 atoms): 7 s on 16 vCPUs (AMD EPYC).", "HSE06 band edges of a bulk crystal in our DFT code (20 atoms): 16 s on 60 vCPUs (AMD EPYC).", "r²SCAN+rVV10 relaxation of a slab in our DFT code, 3 runs (72 to 212 atoms): 33 to 1,006 s each on 16 vCPUs (AMD EPYC, Intel Xeon).", "r²SCAN+rVV10 single point of a slab in our DFT code, 3 runs (72 to 212 atoms): 39 to 266 s each on 16 vCPUs (AMD EPYC, Intel Xeon)."]}